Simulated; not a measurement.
{"reaction": "W(CO)5 + H2 → WH2(CO)5", "what": "Oxidative addition in the gas: the metal inserts into the H–H bond of H2.", "about": "One reaction of two uncharged molecules in the gas. The first is a precursor for atomic layer or chemical vapour deposition, a fragment of one or the product of its earlier exchanges, and the other a co-reactant, etchant, by-product or radical that it may meet. Such reactions run where doses overlap, and are only analogues of those on a surface. The reaction was listed by rule, so the same pair may react faster in another way, and its molecules may never have been made. Each is taken as a monomer, though some, such as BH3 and many of Al's, dimerise. Formulas show which atoms are joined, and no multiple bonds.", "method": {"program": "PySCF 2.15.1, in Gaussian basis sets with density fitting. Elements beyond Kr have scalar-relativistic core potentials, and lighter ones no relativity.", "search": "The learned potential OrbMol-v2 searched each molecule's shapes, conformers and spins. It sought the path from random guesses with the bonds half made, and by drawing the free molecules together, and followed each saddle down on both sides. Isomers of one complex are taken to interconvert freely.", "structures": "The lowest few forms of each molecule and the lowest path's saddles were relaxed in ωB97X-D3(BJ), in def2-TZVP with def2-SVP on C and H. So were that path's intermediates, and the reactants' complex and the deepest one where the potential binds them by over 34 kJ/mol, in one whole spin. That functional also gave the harmonic vibrations (by finite differences), the dipoles, the Mayer bond orders and the Hirshfeld charges, whose free atoms are spherical, spin-restricted Hartree–Fock ones."}, "no_result": "No minimum was found in which WH2(CO)5 stays as it's written. In ωB97X-D3(BJ) the lowest of its 2 starts relaxed to a form in which a new H–H bond has formed. So no path was sought.", "run_times": ["search over shapes, conformers and spins, with the learned potential OrbMol-v2, 3 runs (2 to 13 atoms): 12 to 63 s each on 4 vCPUs (AMD EPYC, Intel Xeon).", "ωB97X-D3(BJ) relaxations and vibrations, and single points in four functionals, in PySCF, 2 runs (11 to 13 atoms): 532 to 1,196 s each on 8 vCPUs (AMD EPYC).", "ωB97X-D3(BJ) relaxations and vibrations, and single points in four functionals, in PySCF (2 atoms): 8 s on 4 vCPUs (AMD EPYC)."]}